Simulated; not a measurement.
{"material": "Pnma LaRhO₃(100) on R3c BiFeO₃(11-20)", "family": "junctions of semiconductors and insulators", "design": {"substrate": "BiFeO3", "film": "LaRhO3", "fit": 1}, "method": "One abrupt interface between two stoichiometric slabs in vacuum, at 0 K, with the film strained to the substrate. Indices are on the axes of each space group's standard setting. Each crystal was relaxed beforehand in r²SCAN+rVV10 in VASP. The learned potential PET-MAD ranked its faces and endings, and with D3 chose the arrangement, and but for magnetic metals and some other magnets set the film's thinning and inner displacements and each slab's far face, which DFT holds as they are. r²SCAN+rVV10 in our DFT code (PAW, 480 eV, dipole correction) relaxed up to 6 Å on each side of the interface, and the same atoms of each slab alone, for up to three pairs of endings. The values are those of the pair with the highest work of separation less the cost of its two cuts, which is the potential's less what the bare slabs gain in DFT. That pair's bare film is then compared, by its shape, with a table, made once beforehand, of the substrates that this library's calculations relaxed for the same cut of its face. Here the most like of them lies clearly above the lowest in a cell that tiles this one, of those with no more paired anions. So the film is also started from that lowest slab, strained to fit, and relaxed and run in the same way as the search's. It ends 0.12 J/m² lower, so the work of separation, the film's bare levels and the dipole are that film's. The field that carries the film's band edges to the interface in the joined cell is still fitted with the search's own film. Band edges are those of the unstrained bulk crystals in HSE06, plus any spin–orbit shift, lined up by the atoms' potentials in each slab's middle, and followed to the interface along any field there. The spin–orbit shifts of LaRhO₃ are from r²SCAN in VASP.", "check_against_measurements": {"summary": "The valence offsets were compared with published measurements on 103 pairs, whatever face was measured, and the conduction offsets on 40, many of them derived from measured gaps. They were 0.91 and 0.93 eV off (root mean square). Half of the valence offsets were within 0.38 eV, but 19 missed by over 1 eV, and the worst by 3.9 eV. Sorted afterwards, those with a face that is said to be made neutral by a partly filled plane, or with a warning of a field, did no better than predicting no change, and those with a gap of over 6 eV were about 1.2 eV off. The work and the dipole are unchecked. About a fifth of the library was added after this comparison: most of its magnets, ordered alloys and semimetals, every crystal of over 24 atoms, and those with Pr, Nd or a noble gas.", "properties": {"valence offset": {"bar": "missed, with a mean error in a change of 0.92 eV, against a bar of 0.35 and 1.76 for predicting no change", "least_change_taken_as_resolved": "0.95 eV"}, "conduction offset": {"bar": "missed, with a mean error in a change of 0.70 eV, against a bar of 0.35 and 1.42 for predicting no change", "least_change_taken_as_resolved": "0.95 eV"}}}, "known_limit": "Our DFT code often warns that a k-mesh, which is shifted off Γ, lacks the crystal's symmetry. For 107 bulk crystals with that warning, the HSE06 gaps were within 0.1 eV of VASP's. Its effect on the slabs is untested.", "warnings": ["HSE06 can miss a magnet's gap by over 1 eV. It makes those of iron(III)'s and chromium(III)'s oxides too wide, and those of manganese(II)'s compounds too narrow.", "Nothing tests how far the two crystals would react in time, or whether this interface could be grown. Other faces, endings or oxygen contents can give very different values."], "caution": "Some of these results are doubtful; see the notes after them.", "substrate": {"formula": "BiFeO3", "space_group": "R3c", "lattice_lengths_A": [5.558, 5.558, 13.717], "face": "(11-20)", "cells_in_the_ending": 1, "outer_planes_before_relaxing": "O₂, O at 0.9 Å, Bi₂Fe₂ at 1.3 Å, O at 1.7 Å (the cut goes through a plane of O₃, and leaves it partly filled, with O₂)", "on_the_relaxed_bare_face": "each element's outermost atom lies at a depth of 0.0 Å for O, 0.9 Å for Bi and 1.1 Å for Fe", "space_group_note": "The group is that without the spins. The cell was relaxed in a magnetic order of lower symmetry.", "hse06_gap_eV": 3.37, "r2scan_rvv10_gap_without_spin_orbit_coupling_eV": 1.89, "spin_orbit_coupling_included": false, "bare_ionisation_energy_eV": null, "bare_electron_affinity_eV": null}, "film": {"formula": "LaRhO3", "space_group": "Pnma", "lattice_lengths_A": [5.721, 7.881, 5.514], "face": "(100)", "cells_in_the_ending": 1, "outer_planes_before_relaxing": "O, O at 0.6 Å, LaO at 1.5 Å, Rh₂O at 1.8 Å (the cut goes through a plane of O₂, and leaves it partly filled, with O)", "on_the_relaxed_bare_face": "each element's outermost atom lies at a depth of 0.0 Å for O, 0.6 Å for La and 1.0 Å for Rh", "note": "The lattice lengths are the unstrained crystal's, and the bare levels the strained film's.", "hse06_gap_eV": 2.15, "r2scan_rvv10_gap_without_spin_orbit_coupling_eV": 0.87, "spin_orbit_coupling_included": true, "bare_ionisation_energy_eV": 5.55, "bare_electron_affinity_eV": 3.4}, "fit": "1 cell of LaRhO₃(100) on 1 of BiFeO₃(11-20), with [001] along [1-10-1], in 44.0 Å² and 150 atoms; the film is strained by +1.4% and −0.1% in the plane and −1.1% along its normal", "values": {"valence_offset_eV": 0.63, "conduction_offset_eV": -0.6, "work_of_separation_J_per_m2": null, "shortest_distance_across_A": 1.94, "interface_dipole_eV": null, "alignment": "straddling (type I), with the lower conduction edge in LaRhO₃ and the higher valence edge in LaRhO₃"}, "standard_errors": {"valence_offset_eV": 0.04, "conduction_offset_eV": 0.04, "work_of_separation_J_per_m2": null, "shortest_distance_across_A": 0.02, "interface_dipole_eV": null}, "definitions": {"valence_offset_eV": "The film's valence edge less the substrate's.", "conduction_offset_eV": "The film's conduction edge less the substrate's.", "work_of_separation_J_per_m2": "The energy to part the interface into two relaxed slabs, with the film still strained.", "shortest_distance_across_A": "The shortest distance between an atom of the substrate and one of the film.", "interface_dipole_eV": "How far joining raises the film's levels against the substrate's, from where a common vacuum level puts them.", "standard_errors": "Rough allowances for tied endings or joined cells, a field in a slab, charge in r²SCAN's bands or a semimetal's gap on the k-mesh. They aren't statistical, and leave out the method's own error."}, "search": ["BiFeO₃ ends, before relaxing and in one cell of its face, in O₂, O at 0.9 Å, Bi₂Fe₂ at 1.3 Å, O at 1.7 Å (the cut goes through a plane of O₃, and leaves it partly filled, with O₂)", "LaRhO₃ ends, before relaxing and in one cell of its face, in O, O at 0.6 Å, LaO at 1.5 Å, Rh₂O at 1.8 Å (the cut goes through a plane of O₂, and leaves it partly filled, with O)", "the potential has no spin, and was given Ga in place of Fe"], "other_endings": null, "bonding": "shortest distance across 1.94 Å (O–Fe, the film's atom first); contacts within 1.17 times their covalent radii and 0.7 Å of both atoms' shortest: O–Fe 4.5 per nm² at 1.94–2.14 Å, Rh–O 4.5 per nm² at 2.03 Å, O–Bi 4.5 per nm² at 2.18–2.36 Å, La–O 9.1 per nm² at 2.60–2.80 Å", "magnetism": ["bulk BiFeO₃ is antiferromagnetic, with 4.0 µB on Fe, which came lowest from 6 collinear starts in VASP's r²SCAN before it was relaxed, by 89 meV for each magnetic atom; longer and non-collinear orders weren't tried, and the real crystal's may differ", "in our DFT code's spheres, which differ from VASP's, its magnetic atoms nearest the interface have 3.7 µB on Fe, against 3.6 µB on Fe at the bare face; inside the slab they have 3.7 µB on Fe", "BiFeO₃'s cells are counted as magnetic ones, and its slab's moments needn't cancel", "BiFeO₃'s edges leave out spin–orbit coupling", "with spins started as in the bulk, the joined cell has 0.0 µB, and its parts 0.0"], "moments_of_the_structures_atoms_bohr_magnetons": [-0.19, 0.23, -0.17, -0.0, -0.0, 3.45, -3.48, 0.03, 0.17, 0.08, 0.02, -0.05, -0.08, -0.0, 0.0, 3.66, -3.72, 0.06, 0.07, 0.04, -0.07, -0.06, -0.06, -0.0, -0.0, 3.74, -3.74, 0.06, 0.06, 0.06, -0.06, -0.06, -0.07, -0.0, 0.0, 3.74, -3.74, 0.06, 0.06, 0.06, -0.06, -0.06, -0.06, -0.0, 0.0, 3.74, -3.73, 0.06, 0.06, 0.07, -0.06, -0.08, -0.06, -0.0, 0.0, 3.71, -3.7, 0.07, 0.07, 0.07, -0.09, -0.08, -0.04, -0.0, -0.0, 3.7, -3.69, 0.04, -0.03, 0.15, -0.0, 0.0, -0.0, -0.0, 0.0, -0.0, 0.0, 0.0, -0.0, -0.0, -0.0, -0.0, 0.0, -0.0, 0.0, 0.0, 0.0, -0.0, 0.0, -0.0, 0.0, -0.0, -0.0, -0.0, -0.0, 0.0, -0.0, -0.0, 0.0, -0.0, 0.0, -0.0, -0.0, -0.0, -0.0, 0.0, 0.0, -0.0, -0.0, 0.0, -0.0, 0.0, 0.0, 0.0, 0.0, -0.0, 0.0, -0.0, -0.0, 0.0, -0.0, 0.0, 0.0, 0.0, 0.0, -0.0, 0.0, 0.0, 0.0, -0.0, 0.0, -0.0, -0.0, 0.0, -0.0, 0.0, 0.0, 0.0, 0.01, -0.01, 0.01, -0.01, -0.0, -0.0, -0.06, 0.07, 0.0, 0.0, -0.13, 0.04], "structure": {"cell_A": [[5.586, 0.0, 0.0], [0.056, 7.88, 0.0], [0.0, 0.0, 56.0]], "symbols": "O O O Bi Bi Fe Fe O O O O O O Bi Bi Fe Fe O O O O O O Bi Bi Fe Fe O O O O O O Bi Bi Fe Fe O O O O O O Bi Bi Fe Fe O O O O O O Bi Bi Fe Fe O O O O O O Bi Bi Fe Fe O O O O O La O Rh Rh O La O O O O La O Rh Rh O La O O O O La O Rh Rh O La O O O O La O Rh Rh O La O O O O La O Rh Rh O La O O O O La O Rh Rh O La O O O O La O Rh Rh O La O O O O La O Rh Rh O La O O", "substrate_atoms": 70, "positions_from_the_learned_potential_A": [[3.67, 6.38, 7.5], [1.52, 2.33, 7.35], [0.54, 4.79, 7.82], [2.46, 4.11, 8.19], [2.62, 0.01, 8.64], [0.3, 2.05, 8.63], [5.26, 6.23, 8.41], [0.27, 0.14, 8.63], [2.01, 6.15, 9.77], [4.52, 2.69, 9.67], [1.66, 2.66, 10.0], [4.8, 6.05, 10.24], [3.37, 0.37, 10.87], [0.06, 7.84, 11.29], [0.07, 3.96, 11.25], [3.12, 6.07, 11.28], [3.11, 2.25, 11.22], [3.37, 4.19, 11.64], [4.91, 2.11, 12.37], [1.76, 6.56, 12.57], [4.55, 6.59, 12.75], [2.11, 2.11, 12.9], [0.61, 4.24, 13.64], [2.86, 3.97, 14.03], [2.83, 0.03, 14.03], [0.33, 2.19, 14.03], [0.36, 6.13, 14.03], [0.58, 0.3, 14.41], [2.14, 6.05, 15.15], [4.52, 2.65, 15.3], [1.73, 2.65, 15.53], [4.93, 6.05, 15.68], [3.37, 0.3, 16.42], [0.04, 0.03, 16.8], [0.07, 3.97, 16.8], [3.15, 6.13, 16.8], [3.13, 2.19, 16.8], [3.4, 4.24, 17.19], [4.9, 2.11, 17.93], [1.76, 6.59, 18.08], [4.55, 6.59, 18.31], [2.11, 2.11, 18.46], [0.61, 4.24, 19.2], [2.86, 3.97, 19.58], [2.83, 0.03, 19.58], [0.33, 2.19, 19.58], [0.36, 6.13, 19.58], [0.58, 0.3, 19.97], [2.14, 6.05, 20.71], [4.56, 2.6, 20.89], [1.73, 2.62, 21.04], [4.93, 6.06, 21.21], [3.38, 0.29, 22.01], [0.04, 0.0, 22.33], [0.06, 3.92, 22.36], [3.17, 6.13, 22.33], [3.12, 2.17, 22.31], [3.39, 4.23, 22.62], [4.81, 2.16, 23.55], [1.79, 6.48, 23.62], [4.56, 6.51, 23.79], [2.01, 2.19, 23.87], [0.59, 4.24, 24.92], [2.86, 3.98, 24.99], [2.91, 7.87, 25.18], [0.37, 2.11, 25.08], [0.36, 6.19, 25.06], [0.68, 0.25, 25.38], [2.14, 5.95, 26.19], [4.82, 2.14, 26.64], [3.99, 2.37, 48.65], [2.23, 6.2, 48.64], [3.05, 0.42, 47.79], [0.13, 4.34, 47.98], [0.56, 6.24, 47.59], [0.09, 2.47, 47.53], [0.73, 0.41, 47.53], [3.17, 4.35, 47.6], [4.47, 1.67, 46.22], [4.31, 6.54, 46.6], [1.75, 2.78, 46.23], [1.48, 5.86, 45.86], [0.34, 0.18, 45.06], [3.81, 4.22, 45.11], [3.24, 6.16, 44.88], [3.22, 2.29, 44.84], [2.66, 0.29, 44.77], [0.52, 4.14, 44.54], [4.84, 1.82, 43.65], [4.9, 6.5, 43.7], [2.09, 2.61, 43.14], [2.11, 5.77, 43.15], [3.24, 0.25, 42.34], [5.45, 4.19, 42.12], [0.42, 6.16, 42.01], [0.4, 2.22, 42.01], [0.93, 0.25, 41.9], [3.13, 4.19, 41.68], [4.3, 1.82, 40.87], [4.32, 6.55, 40.88], [1.5, 2.61, 40.32], [1.53, 5.77, 40.32], [0.31, 0.25, 39.51], [3.75, 4.19, 39.29], [3.22, 6.16, 39.18], [3.19, 2.22, 39.18], [2.63, 0.25, 39.07], [0.48, 4.19, 38.85], [4.87, 1.82, 38.04], [4.91, 6.54, 38.05], [2.09, 2.61, 37.48], [2.11, 5.77, 37.49], [3.24, 0.25, 36.68], [5.45, 4.19, 36.46], [0.42, 6.16, 36.35], [0.4, 2.22, 36.35], [0.93, 0.25, 36.24], [3.13, 4.19, 36.02], [4.3, 1.82, 35.21], [4.32, 6.55, 35.22], [1.5, 2.61, 34.66], [1.53, 5.77, 34.66], [0.31, 0.25, 33.85], [3.75, 4.19, 33.63], [3.22, 6.16, 33.52], [3.19, 2.22, 33.52], [2.63, 0.25, 33.41], [0.48, 4.19, 33.19], [4.87, 1.82, 32.38], [4.91, 6.54, 32.39], [2.08, 2.61, 31.84], [2.11, 5.79, 31.83], [3.26, 0.25, 31.01], [5.48, 4.19, 30.76], [0.44, 6.19, 30.68], [0.42, 2.19, 30.69], [0.96, 0.25, 30.45], [3.14, 4.2, 30.42], [4.38, 1.75, 29.52], [4.35, 6.57, 29.56], [1.55, 2.6, 29.06], [1.54, 5.83, 28.99], [0.27, 0.26, 28.02], [3.69, 4.18, 28.08], [3.25, 6.16, 27.89], [3.19, 2.21, 27.9], [2.7, 0.25, 27.57], [0.41, 4.19, 27.68], [4.94, 6.28, 26.72], [1.89, 2.61, 26.42]], "relaxed_positions_A": [[3.67, 6.38, 7.5], [1.52, 2.33, 7.35], [0.54, 4.79, 7.82], [2.46, 4.11, 8.19], [2.62, 0.01, 8.64], [0.3, 2.05, 8.63], [5.26, 6.23, 8.41], [0.27, 0.14, 8.63], [2.01, 6.15, 9.77], [4.52, 2.69, 9.67], [1.66, 2.66, 10.0], [4.8, 6.05, 10.24], [3.37, 0.37, 10.87], [0.06, 7.84, 11.29], [0.07, 3.96, 11.25], [3.12, 6.07, 11.28], [3.11, 2.25, 11.22], [3.37, 4.19, 11.64], [4.91, 2.11, 12.37], [1.76, 6.56, 12.57], [4.55, 6.59, 12.75], [2.11, 2.11, 12.9], [0.61, 4.24, 13.64], [2.86, 3.97, 14.03], [2.83, 0.03, 14.03], [0.33, 2.19, 14.03], [0.36, 6.13, 14.03], [0.58, 0.3, 14.41], [2.14, 6.05, 15.15], [4.52, 2.65, 15.3], [1.73, 2.65, 15.53], [4.93, 6.05, 15.68], [3.37, 0.3, 16.42], [0.04, 0.03, 16.8], [0.07, 3.97, 16.8], [3.15, 6.13, 16.8], [3.13, 2.19, 16.8], [3.4, 4.24, 17.19], [4.9, 2.11, 17.93], [1.76, 6.59, 18.08], [4.55, 6.59, 18.31], [2.11, 2.11, 18.46], [0.61, 4.24, 19.2], [2.86, 3.97, 19.58], [2.83, 0.03, 19.58], [0.33, 2.19, 19.58], [0.36, 6.13, 19.58], [0.58, 0.3, 19.97], [2.14, 6.05, 20.71], [4.54, 2.65, 20.87], [1.73, 2.65, 21.06], [4.96, 6.03, 21.24], [3.39, 0.29, 21.95], [0.04, -0.01, 22.34], [0.04, 3.93, 22.36], [3.14, 6.14, 22.36], [3.1, 2.17, 22.35], [3.39, 4.24, 22.67], [4.83, 2.12, 23.53], [1.76, 6.52, 23.64], [4.56, 6.55, 23.82], [2.02, 2.13, 23.91], [0.6, 4.23, 24.93], [2.85, 3.98, 25.04], [2.9, 7.9, 25.25], [0.33, 2.13, 25.12], [0.33, 6.2, 25.1], [0.69, 0.26, 25.46], [2.16, 5.92, 26.23], [4.75, 2.15, 26.65], [3.99, 2.37, 48.7], [2.23, 6.2, 48.68], [3.06, 0.42, 47.83], [0.13, 4.34, 48.02], [0.56, 6.24, 47.63], [0.09, 2.47, 47.57], [0.74, 0.41, 47.57], [3.17, 4.35, 47.64], [4.48, 1.66, 46.27], [4.32, 6.54, 46.64], [1.76, 2.78, 46.27], [1.48, 5.86, 45.91], [0.34, 0.18, 45.1], [3.81, 4.22, 45.15], [3.24, 6.16, 44.92], [3.22, 2.29, 44.88], [2.66, 0.29, 44.81], [0.52, 4.14, 44.58], [4.85, 1.82, 43.69], [4.9, 6.49, 43.75], [2.09, 2.61, 43.18], [2.11, 5.77, 43.19], [3.25, 0.25, 42.38], [5.45, 4.19, 42.16], [0.43, 6.16, 42.05], [0.4, 2.22, 42.05], [0.93, 0.24, 41.94], [3.14, 4.19, 41.72], [4.3, 1.82, 40.92], [4.32, 6.55, 40.92], [1.51, 2.61, 40.36], [1.53, 5.76, 40.36], [0.32, 0.25, 39.55], [3.75, 4.18, 39.33], [3.22, 6.16, 39.22], [3.19, 2.22, 39.22], [2.63, 0.25, 39.11], [0.48, 4.19, 38.89], [4.87, 1.82, 38.08], [4.92, 6.54, 38.09], [2.09, 2.61, 37.52], [2.11, 5.77, 37.53], [3.25, 0.25, 36.72], [5.45, 4.19, 36.5], [0.43, 6.16, 36.39], [0.4, 2.22, 36.39], [0.93, 0.24, 36.28], [3.14, 4.19, 36.06], [4.3, 1.82, 35.26], [4.32, 6.55, 35.26], [1.51, 2.61, 34.7], [1.53, 5.76, 34.7], [0.32, 0.25, 33.89], [3.75, 4.18, 33.67], [3.22, 6.16, 33.56], [3.19, 2.22, 33.56], [2.63, 0.25, 33.45], [0.48, 4.19, 33.23], [4.87, 1.82, 32.42], [4.92, 6.54, 32.43], [2.09, 2.6, 31.87], [2.12, 5.8, 31.86], [3.26, 0.26, 31.05], [5.48, 4.19, 30.81], [0.44, 6.19, 30.72], [0.42, 2.19, 30.73], [0.95, 0.25, 30.5], [3.15, 4.2, 30.48], [4.38, 1.75, 29.56], [4.36, 6.58, 29.59], [1.52, 2.57, 29.09], [1.52, 5.85, 29.01], [0.27, 0.27, 28.08], [3.69, 4.18, 28.14], [3.25, 6.16, 27.93], [3.2, 2.21, 27.95], [2.72, 0.25, 27.6], [0.42, 4.21, 27.72], [4.9, 6.29, 26.75], [1.91, 2.63, 26.48]], "largest_force_eV_per_A": 0.047}, "notes_on_the_results": {"warnings": ["BiFeO₃'s bare levels, and so the dipole, are those of its partly filled plane, and may be far from a real surface's. So may the line-up, where the crystals hardly bond.", "LaRhO₃'s bare levels, and so the dipole, are those of its partly filled plane, and may be far from a real surface's. So may the line-up, where the crystals hardly bond.", "Alone, the slab of LaRhO₃ has rearranged, moving an atom of O by 2.7 Å. Its bare levels are that slab's, and the work is measured against it.", "The joined cell is the search's own, and wasn't started again from the lower bare film, so it may not be the lowest. A lower one would have a higher work, and could have another line-up and dipole.", "The comparison with measurements had each search's own bare slabs and joined cell, so it doesn't test a work that is found this way.", "Another pair of endings ties with the first, in this ranking or in the potential's alone, so its values could have come first."], "why_null": "Values of bare_ionisation_energy_eV, bare_electron_affinity_eV, work_of_separation_J_per_m2, interface_dipole_eV and other_endings that aren't known to be sound are left out."}, "run_times": ["structure search with the learned potential PET-MAD and D3 (150 atoms): 889 s on 16 vCPUs (AMD EPYC).", "r²SCAN+rVV10 potentials and edges of a bulk crystal in our DFT code, 2 runs (10 to 20 atoms): 6 to 40 s each on 16 vCPUs (AMD EPYC).", "HSE06 band edges of a bulk crystal in our DFT code (10 atoms): 28 s on 16 vCPUs (AMD EPYC).", "HSE06 band edges of a bulk crystal in our DFT code (20 atoms): 7 s on 60 vCPUs (AMD EPYC).", "r²SCAN+rVV10 relaxation of a slab in our DFT code, 7 runs (70 to 150 atoms): 85 to 1,846 s each on 16 vCPUs (AMD EPYC, Intel Xeon).", "r²SCAN+rVV10 single point of a slab in our DFT code, 3 runs (150 atoms): 429 to 699 s each on 60 vCPUs (Intel Xeon).", "r²SCAN+rVV10 single point of a slab in our DFT code, 4 runs (70 to 80 atoms): 53 to 131 s each on 16 vCPUs (AMD EPYC, Intel Xeon).", "r²SCAN+rVV10 relaxation of the film that starts from the table's slab in our DFT code (80 atoms): 152 s on 16 vCPUs (Intel Xeon).", "r²SCAN+rVV10 single point of the film that starts from the table's slab in our DFT code (80 atoms): 81 s on 16 vCPUs (Intel Xeon).", "HSE06 band edges of BiFeO₃, at listed points and over the zone, in our DFT code (10 atoms): 37 s on 16 vCPUs (Intel Xeon).", "HSE06 band edges of LaRhO₃, at listed points and over the zone, in our DFT code (20 atoms): 22 s on 16 vCPUs (Intel Xeon)."]}